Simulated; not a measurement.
{"material": "Pnma YF₃(101) on P6₃/mmc InSe(0001)", "family": "junctions of semiconductors and insulators", "design": {"substrate": "InSe", "film": "YF3", "fit": 1}, "method": "One abrupt interface between two stoichiometric slabs in vacuum, at 0 K, with the film strained to the substrate. Indices are on the axes of each space group's standard setting. Each crystal was relaxed beforehand in r²SCAN+rVV10 in VASP. The learned potential PET-MAD ranked its faces and endings, and with D3 chose the arrangement, and but for magnetic metals and some other magnets set the film's thinning and inner displacements and each slab's far face, which DFT holds as they are. r²SCAN+rVV10 in our DFT code (PAW, 480 eV, dipole correction) relaxed up to 6 Å on each side of the interface, and the same atoms of each slab alone, for up to three pairs of endings. The values are those of the pair with the highest work of separation less the cost of its two cuts, which is the potential's less what the bare slabs gain in DFT. Band edges are those of the unstrained bulk crystals in HSE06, plus any spin–orbit shift from r²SCAN in VASP, lined up by the atoms' potentials in each slab's middle, and followed to the interface along any field there.", "check_against_measurements": {"summary": "The valence offsets were compared with published measurements on 103 pairs, whatever face was measured, and the conduction offsets on 40, many of them derived from measured gaps. They were 0.91 and 0.93 eV off (root mean square). Half of the valence offsets were within 0.38 eV, but 19 missed by over 1 eV, and the worst by 3.9 eV. Sorted afterwards, those with a face that is said to be made neutral by a partly filled plane, or with a warning of a field, did no better than predicting no change, and those with a gap of over 6 eV were about 1.2 eV off. The work and the dipole are unchecked. About a fifth of the library was added after this comparison: most of its magnets, ordered alloys and semimetals, every crystal of over 24 atoms, and those with Pr, Nd or a noble gas.", "properties": {"valence offset": {"bar": "missed, with a mean error in a change of 0.92 eV, against a bar of 0.35 and 1.76 for predicting no change", "least_change_taken_as_resolved": "0.95 eV"}, "conduction offset": {"bar": "missed, with a mean error in a change of 0.70 eV, against a bar of 0.35 and 1.42 for predicting no change", "least_change_taken_as_resolved": "0.95 eV"}}}, "warnings": ["Nothing tests how far the two crystals would react in time, or whether this interface could be grown. Other faces, endings or oxygen contents can give very different values."], "caution": "Some of these results are doubtful; see the notes after them.", "substrate": {"formula": "InSe", "space_group": "P6_3/mmc", "lattice_lengths_A": [4.026, 4.026, 16.911], "face": "(0001)", "cells_in_the_ending": 1, "outer_planes_before_relaxing": "Se, In at 1.3 Å", "on_the_relaxed_bare_face": "each element's outermost atom lies at a depth of 0.0 Å for Se and 1.3 Å for In", "hse06_gap_eV": 1.12, "r2scan_rvv10_gap_without_spin_orbit_coupling_eV": 0.81, "spin_orbit_coupling_included": true, "bare_ionisation_energy_eV": 5.69, "bare_electron_affinity_eV": 4.57}, "film": {"formula": "YF3", "space_group": "Pnma", "lattice_lengths_A": [6.37, 6.835, 4.34], "face": "(101)", "cells_in_the_ending": 1, "outer_planes_before_relaxing": "F, F at 0.6 Å, F₂ at 1.0 Å, Y at 1.3 Å (the cut goes through a plane of F₂, and leaves it partly filled, with F)", "on_the_relaxed_bare_face": "each element's outermost atom lies at a depth of 0.0 Å for F and 1.2 Å for Y", "note": "The lattice lengths are the unstrained crystal's, and the bare levels the strained film's.", "hse06_gap_eV": 10.31, "r2scan_rvv10_gap_without_spin_orbit_coupling_eV": 8.72, "spin_orbit_coupling_included": true, "bare_ionisation_energy_eV": 10.78, "bare_electron_affinity_eV": 0.47}, "fit": "1 cell of YF₃(101) on 4 of InSe(0001), with [010] along [1-100], in 56.1 Å² and 144 atoms; the film is strained by +4.5% and +2.0% in the plane and −2.2% along its normal", "values": {"valence_offset_eV": -4.78, "conduction_offset_eV": 4.41, "work_of_separation_J_per_m2": 0.31, "shortest_distance_across_A": 2.86, "interface_dipole_eV": 0.31, "alignment": "straddling (type I), with the lower conduction edge in InSe and the higher valence edge in InSe"}, "standard_errors": {}, "definitions": {"valence_offset_eV": "The film's valence edge less the substrate's.", "conduction_offset_eV": "The film's conduction edge less the substrate's.", "work_of_separation_J_per_m2": "The energy to part the interface into two relaxed slabs, with the film still strained.", "shortest_distance_across_A": "The shortest distance between an atom of the substrate and one of the film.", "interface_dipole_eV": "How far joining raises the film's levels against the substrate's, from where a common vacuum level puts them."}, "search": ["the learned potential PET-MAD, with D3's dispersion, relaxed 32 placings, and has a work of separation of 0.32 J/m² for this one", "InSe ends, before relaxing and in one cell of its face, in Se, In at 1.3 Å", "YF₃ ends, before relaxing and in one cell of its face, in F, F at 0.6 Å, F₂ at 1.0 Å, Y at 1.3 Å (the cut goes through a plane of F₂, and leaves it partly filled, with F)"], "other_endings": [], "bonding": "shortest distance across 2.86 Å (F–Se, the film's atom first); contacts within 1.17 times their covalent radii and 0.7 Å of both atoms' shortest: Y–Se 3.6 per nm² at 3.19–3.44 Å", "structure": {"cell_A": [[0.0, 6.973, 0.0], [-8.051, 0.0, 0.0], [0.0, 0.0, 60.48]], "symbols": "Se In In Se Se In In Se Se In In Se Se In In Se Se In In Se Se In In Se Se In In Se Se In In Se Se In In Se Se In In Se Se In In Se Se In In Se F F F F Y Y F F F F Y Y F F F F F F F F Y Y F F F F Y Y F F F F F F F F Y Y F F F F Y Y F F F F F F F F Y Y F F F F Y Y F F F F F F F F Y Y F F F F Y Y F F F F F F F F Y Y F F F F Y Y F F F F", "substrate_atoms": 48, "positions_from_the_learned_potential_A": [[-4.02, 2.33, 7.54], [-2.01, 1.17, 8.81], [-2.01, 1.16, 11.61], [-4.03, 2.32, 12.87], [-2.01, 1.16, 16.0], [-4.03, 2.32, 17.27], [-4.03, 2.32, 20.06], [-2.01, 1.16, 21.33], [-4.03, 2.32, 24.46], [-2.01, 1.15, 25.69], [-2.0, 1.12, 28.45], [-3.99, 2.33, 29.66], [-6.03, 5.82, 7.54], [-4.02, 4.66, 8.81], [-4.03, 4.65, 11.61], [-6.04, 5.81, 12.87], [-4.03, 4.65, 16.0], [-6.04, 5.81, 17.27], [-6.04, 5.81, 20.06], [-4.03, 4.65, 21.33], [-6.04, 5.81, 24.46], [-4.03, 4.66, 25.73], [-4.05, 4.73, 28.53], [-6.04, 5.82, 29.87], [-8.04, 2.33, 7.54], [-6.03, 1.17, 8.81], [-6.04, 1.16, 11.61], [0.0, 2.32, 12.87], [-6.04, 1.16, 16.0], [0.0, 2.32, 17.27], [0.0, 2.32, 20.06], [-6.04, 1.16, 21.33], [0.0, 2.32, 24.46], [-6.04, 1.16, 25.74], [-6.07, 1.14, 28.55], [-0.06, 2.33, 29.68], [-2.01, 5.82, 7.54], [-8.05, 4.66, 8.81], [0.0, 4.65, 11.61], [-2.01, 5.81, 12.87], [0.0, 4.65, 16.0], [-2.01, 5.81, 17.27], [-2.01, 5.81, 20.06], [0.0, 4.65, 21.33], [-2.01, 5.81, 24.46], [-8.05, 4.66, 25.74], [-8.05, 4.7, 28.55], [-2.03, 5.84, 29.81], [-6.6, 5.83, 52.94], [-2.46, 5.83, 52.34], [-4.29, 0.95, 52.14], [-4.29, 3.74, 52.14], [-0.38, 5.83, 51.69], [-4.72, 5.83, 51.46], [-1.05, 1.08, 51.44], [-1.05, 3.61, 51.44], [-6.72, 0.3, 50.91], [-6.73, 4.39, 50.91], [-3.15, 2.35, 50.87], [-7.5, 2.35, 50.3], [-3.27, 0.16, 50.03], [-3.27, 4.53, 50.03], [-5.15, 2.35, 49.67], [-0.72, 5.83, 49.54], [-1.5, 2.35, 49.14], [-5.3, 5.83, 48.95], [-7.12, 1.06, 48.48], [-7.12, 3.63, 48.48], [-3.04, 5.83, 48.22], [-7.36, 5.83, 47.76], [-3.64, 1.06, 47.67], [-3.64, 3.62, 47.68], [-1.25, 0.16, 47.38], [-1.26, 4.54, 47.38], [-5.57, 2.34, 47.31], [-1.9, 2.34, 46.85], [-5.85, 0.16, 46.56], [-5.85, 4.54, 46.56], [-7.67, 2.35, 46.13], [-3.37, 5.83, 46.01], [-4.07, 2.35, 45.54], [-7.82, 5.82, 45.43], [-1.59, 1.04, 45.0], [-1.59, 3.64, 45.0], [-5.54, 5.83, 44.7], [-1.88, 5.83, 44.25], [-6.19, 1.05, 44.18], [-6.19, 3.63, 44.18], [-3.8, 0.16, 43.88], [-3.81, 4.54, 43.87], [-0.07, 2.34, 43.8], [-4.45, 2.34, 43.35], [-0.35, 0.16, 43.05], [-0.35, 4.54, 43.05], [-2.17, 2.35, 42.62], [-5.92, 5.83, 42.51], [-6.62, 2.35, 42.04], [-2.32, 5.82, 41.93], [-4.15, 1.04, 41.49], [-4.15, 3.64, 41.49], [-0.04, 5.83, 41.2], [-4.43, 5.83, 40.75], [-0.69, 1.05, 40.67], [-0.69, 3.63, 40.67], [-6.36, 0.16, 40.37], [-6.36, 4.54, 40.37], [-2.62, 2.34, 40.29], [-7.01, 2.34, 39.84], [-2.9, 0.16, 39.55], [-2.9, 4.54, 39.55], [-4.72, 2.35, 39.11], [-0.42, 5.83, 39.0], [-1.12, 2.35, 38.53], [-4.88, 5.82, 38.42], [-6.7, 1.04, 37.99], [-6.7, 3.64, 37.99], [-2.59, 5.83, 37.69], [-6.98, 5.83, 37.25], [-3.21, 1.05, 37.13], [-3.21, 3.64, 37.13], [-0.84, 0.14, 36.87], [-0.84, 4.56, 36.86], [-5.17, 2.35, 36.79], [-1.43, 2.35, 36.33], [-5.42, 0.14, 36.07], [-5.42, 4.55, 36.06], [-7.24, 2.35, 35.59], [-2.98, 5.83, 35.39], [-3.78, 2.35, 34.99], [-7.39, 5.83, 34.87], [-1.21, 1.03, 34.51], [-1.21, 3.66, 34.51], [-5.03, 5.84, 34.24], [-1.35, 5.83, 33.66], [-5.8, 0.88, 33.62], [-5.79, 3.82, 33.62], [-3.43, 0.13, 33.08], [-3.42, 4.57, 33.07], [-7.87, 2.34, 33.1], [-4.12, 2.35, 32.84], [-0.2, 0.24, 32.38], [-0.21, 4.45, 32.37], [-2.0, 2.34, 32.28], [-6.06, 2.35, 31.68]], "relaxed_positions_A": [[-4.02, 2.33, 7.54], [-2.01, 1.17, 8.81], [-2.01, 1.16, 11.61], [-4.03, 2.32, 12.87], [-2.01, 1.16, 16.0], [-4.03, 2.32, 17.27], [-4.03, 2.32, 20.06], [-2.01, 1.16, 21.33], [-4.03, 2.32, 24.46], [-2.01, 1.16, 25.69], [-1.99, 1.12, 28.45], [-3.98, 2.34, 29.64], [-6.03, 5.82, 7.54], [-4.02, 4.66, 8.81], [-4.03, 4.65, 11.61], [-6.04, 5.81, 12.87], [-4.03, 4.65, 16.0], [-6.04, 5.81, 17.27], [-6.04, 5.81, 20.06], [-4.03, 4.65, 21.33], [-6.04, 5.81, 24.46], [-4.03, 4.66, 25.72], [-4.04, 4.74, 28.5], [-6.03, 5.82, 29.86], [-8.04, 2.33, 7.54], [-6.03, 1.17, 8.81], [-6.04, 1.16, 11.61], [0.0, 2.32, 12.87], [-6.04, 1.16, 16.0], [0.0, 2.32, 17.27], [0.0, 2.32, 20.06], [-6.04, 1.16, 21.33], [0.0, 2.32, 24.46], [-6.04, 1.16, 25.74], [-6.07, 1.15, 28.55], [-0.05, 2.33, 29.69], [-2.01, 5.82, 7.54], [-8.05, 4.66, 8.81], [0.0, 4.65, 11.61], [-2.01, 5.81, 12.87], [0.0, 4.65, 16.0], [-2.01, 5.81, 17.27], [-2.01, 5.81, 20.06], [0.0, 4.65, 21.33], [-2.01, 5.81, 24.46], [-8.05, 4.66, 25.74], [-8.05, 4.69, 28.55], [-2.03, 5.83, 29.81], [-6.6, 5.83, 52.91], [-2.46, 5.83, 52.31], [-4.28, 0.95, 52.11], [-4.28, 3.74, 52.11], [-0.38, 5.83, 51.66], [-4.72, 5.83, 51.43], [-1.04, 1.08, 51.41], [-1.04, 3.61, 51.41], [-6.72, 0.3, 50.89], [-6.72, 4.39, 50.88], [-3.15, 2.35, 50.84], [-7.5, 2.35, 50.28], [-3.27, 0.16, 50.0], [-3.27, 4.53, 50.0], [-5.14, 2.35, 49.64], [-0.72, 5.83, 49.51], [-1.5, 2.35, 49.11], [-5.29, 5.83, 48.92], [-7.11, 1.07, 48.45], [-7.11, 3.63, 48.45], [-3.03, 5.83, 48.19], [-7.36, 5.83, 47.73], [-3.63, 1.06, 47.64], [-3.63, 3.62, 47.65], [-1.25, 0.16, 47.35], [-1.25, 4.54, 47.35], [-5.56, 2.35, 47.28], [-1.9, 2.34, 46.82], [-5.84, 0.16, 46.53], [-5.84, 4.54, 46.53], [-7.67, 2.35, 46.1], [-3.36, 5.83, 45.98], [-4.06, 2.35, 45.52], [-7.82, 5.82, 45.4], [-1.59, 1.04, 44.97], [-1.59, 3.64, 44.97], [-5.53, 5.83, 44.67], [-1.87, 5.83, 44.22], [-6.19, 1.05, 44.15], [-6.18, 3.63, 44.15], [-3.8, 0.16, 43.85], [-3.8, 4.54, 43.84], [-0.06, 2.35, 43.77], [-4.45, 2.34, 43.32], [-0.34, 0.16, 43.02], [-0.34, 4.54, 43.02], [-2.17, 2.35, 42.59], [-5.92, 5.83, 42.48], [-6.62, 2.35, 42.01], [-2.32, 5.82, 41.9], [-4.14, 1.04, 41.47], [-4.14, 3.64, 41.46], [-0.04, 5.83, 41.17], [-4.43, 5.83, 40.72], [-0.69, 1.05, 40.64], [-0.68, 3.63, 40.64], [-6.35, 0.16, 40.34], [-6.36, 4.54, 40.34], [-2.61, 2.35, 40.26], [-7.0, 2.34, 39.81], [-2.9, 0.16, 39.52], [-2.9, 4.54, 39.52], [-4.72, 2.35, 39.08], [-0.42, 5.83, 38.97], [-1.12, 2.35, 38.5], [-4.87, 5.82, 38.39], [-6.69, 1.04, 37.96], [-6.69, 3.64, 37.96], [-2.59, 5.83, 37.66], [-6.98, 5.83, 37.21], [-3.22, 1.05, 37.11], [-3.22, 3.64, 37.11], [-0.85, 0.14, 36.86], [-0.85, 4.55, 36.85], [-5.17, 2.35, 36.77], [-1.46, 2.35, 36.31], [-5.42, 0.14, 36.05], [-5.42, 4.55, 36.05], [-7.25, 2.34, 35.56], [-2.98, 5.83, 35.38], [-3.77, 2.35, 34.98], [-7.4, 5.83, 34.87], [-1.23, 1.02, 34.51], [-1.23, 3.67, 34.51], [-5.03, 5.83, 34.22], [-1.35, 5.83, 33.65], [-5.79, 0.88, 33.63], [-5.79, 3.81, 33.63], [-3.42, 0.12, 33.08], [-3.42, 4.57, 33.08], [-7.85, 2.34, 33.12], [-4.12, 2.35, 32.83], [-0.19, 0.25, 32.39], [-0.19, 4.44, 32.39], [-1.99, 2.34, 32.29], [-6.05, 2.35, 31.69]], "largest_force_eV_per_A": 0.074}, "notes_on_the_results": {"warnings": ["In the slab of YF₃, the elements' potentials have shifted from the bulk's by amounts that differ by 0.33 eV, and their mean places its edges.", "YF₃'s bare levels, and so the dipole, are those of its partly filled plane, and may be far from a real surface's. So may the line-up, where the crystals hardly bond."]}, "run_times": ["structure search with the learned potential PET-MAD and D3 (144 atoms): 446 s on 16 vCPUs (AMD EPYC).", "r²SCAN+rVV10 potentials and edges of a bulk crystal in our DFT code, 2 runs (8 to 16 atoms): 5 to 8 s each on 16 vCPUs (AMD EPYC, Intel Xeon).", "HSE06 band edges of a bulk crystal in our DFT code, 2 runs (8 to 16 atoms): 9 to 14 s each on 16 vCPUs (Intel Xeon).", "r²SCAN+rVV10 relaxation of a slab in our DFT code, 3 runs (48 to 144 atoms): 17 to 163 s each on 16 vCPUs (AMD EPYC).", "r²SCAN+rVV10 single point of a slab in our DFT code, 3 runs (48 to 144 atoms): 43 to 286 s each on 16 vCPUs (AMD EPYC, Intel Xeon)."]}